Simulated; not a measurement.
{"series": "Wet etching by HO₂⁻, as an oxidant, with 3 further water molecules: Ge–SiH₃, with H or OH on the centre", "what_changes": "the number of OH groups on the centre", "about": "These values are gathered from the members' own records, and the series may have further members that aren't given here. A pair of members is compared in the methods that have both. The methods disagree on it if two put it in opposite orders, each by more than any stated margin, and it's otherwise too close to tell if one is within that margin. Signs are counted likewise. A percentage is null where the mean size is within the margin. Agreement between methods doesn't show that they're right.", "quantities": [{"quantity": "the free-energy barrier at 25 °C, in kJ/mol, as the largest rise from the separate reactants, their complex or an intermediate", "methods_and_checks": ["Each cluster is a free molecule, whose name gives the bond that breaks after a dash, or as atoms 1 and 2 of its SMILES, and one step's rate isn't a film's etch rate. The functionals' values are def2-TZVPD single points by PySCF 2.15.1, in SMD water unless another continuum is named, on B3LYP-D4's structures, which a learned potential proposed, and with B3LYP-D4's vibrations. Any CCSD(T) is Psi4 1.11's DLPNO, with MP2's correction to the basis limit and ωB97M-V's solvation. The separate reactants are the cluster alone, and the etchant with its waters, each at 1 mol/L but for water, which is pure. Every method's barrier is along the path whose top is the lowest found by ωB97M-V, though it may start from a minimum beside that path, and every method's highest free energy is on that same path, which needn't be the lowest by the other methods. These calculations missed their check against measurements. ωB97M-V's barriers are 13 kJ/mol (17%) off on average for molecules in water, and order 49 of 53 clearly different pairs rightly, but its differences are about as far off as the measured ones are large. Against films' etch rates it's 27 kJ/mol (30%) off for Si, Ge and their compounds, and 44 (54%) too low for metals' oxides. It orders only 24 of 35 clear pairs of films rightly, and wrongly makes nitride faster than silica in dilute HF, and Ge slower than Si in H₂O₂.", "In our oxidations by peroxides, ωB97M-V is on average 14 kJ/mol (about 12% of the barrier) above CCSD(T) at 100 highest saddles whose O–O is over 1.7 Å, by up to 49, but on average level with it at 292 shorter ones. So a barrier with a long O–O is probably too high, and its choice between two mechanisms with unlike O–O lengths is unreliable.", "The products' complex is the lowest oxidised form that was found, which may lie further steps beyond the last saddle."], "members": [{"member": "GeH₃–SiH₃", "note": "Oxidation in several steps.", "ωB97M-V": 60.6, "PBE0-D3(BJ)": 53.6, "r²SCAN-D4": 42.9, "LC-ωPBE-D3(BJ)": 85.0, "CCSD(T)": 52.1, "ωB97M-V in C-PCM": 47.9}, {"member": "GeH₂(OH)–SiH₃", "note": "Oxidation in several steps.", "ωB97M-V": 47.0, "PBE0-D3(BJ)": 41.6, "r²SCAN-D4": 32.2, "LC-ωPBE-D3(BJ)": 74.4, "CCSD(T)": 50.6, "ωB97M-V in C-PCM": 35.3}, {"member": "GeH(OH)₂–SiH₃", "note": "Oxidation in several steps.", "ωB97M-V": 45.5, "PBE0-D3(BJ)": 38.3, "r²SCAN-D4": 27.2, "LC-ωPBE-D3(BJ)": 81.0, "ωB97M-V in C-PCM": 49.6}, {"member": "Ge(OH)₃–SiH₃", "note": "Oxidation in several steps. Its record lists a doubt.", "ωB97M-V": 79.2, "PBE0-D3(BJ)": 65.1, "LC-ωPBE-D3(BJ)": 82.3, "ωB97M-V in C-PCM": 83.7}]}, {"quantity": "the path's highest free energy above the separate reactants at 25 °C, in kJ/mol", "methods_and_checks": ["Each cluster is a free molecule, whose name gives the bond that breaks after a dash, or as atoms 1 and 2 of its SMILES, and one step's rate isn't a film's etch rate. The functionals' values are def2-TZVPD single points by PySCF 2.15.1, in SMD water unless another continuum is named, on B3LYP-D4's structures, which a learned potential proposed, and with B3LYP-D4's vibrations. Any CCSD(T) is Psi4 1.11's DLPNO, with MP2's correction to the basis limit and ωB97M-V's solvation. The separate reactants are the cluster alone, and the etchant with its waters, each at 1 mol/L but for water, which is pure. Every method's barrier is along the path whose top is the lowest found by ωB97M-V, though it may start from a minimum beside that path, and every method's highest free energy is on that same path, which needn't be the lowest by the other methods. These calculations missed their check against measurements. ωB97M-V's barriers are 13 kJ/mol (17%) off on average for molecules in water, and order 49 of 53 clearly different pairs rightly, but its differences are about as far off as the measured ones are large. Against films' etch rates it's 27 kJ/mol (30%) off for Si, Ge and their compounds, and 44 (54%) too low for metals' oxides. It orders only 24 of 35 clear pairs of films rightly, and wrongly makes nitride faster than silica in dilute HF, and Ge slower than Si in H₂O₂.", "In our oxidations by peroxides, ωB97M-V is on average 14 kJ/mol (about 12% of the barrier) above CCSD(T) at 100 highest saddles whose O–O is over 1.7 Å, by up to 49, but on average level with it at 292 shorter ones. So a barrier with a long O–O is probably too high, and its choice between two mechanisms with unlike O–O lengths is unreliable.", "The products' complex is the lowest oxidised form that was found, which may lie further steps beyond the last saddle."], "members": [{"member": "GeH₃–SiH₃", "ωB97M-V": 60.6, "PBE0-D3(BJ)": 53.6, "r²SCAN-D4": 42.9, "LC-ωPBE-D3(BJ)": 85.0, "CCSD(T)": 52.1, "ωB97M-V in C-PCM": 47.9}, {"member": "GeH₂(OH)–SiH₃", "ωB97M-V": 47.0, "PBE0-D3(BJ)": 41.6, "r²SCAN-D4": 32.2, "LC-ωPBE-D3(BJ)": 74.4, "CCSD(T)": 50.6, "ωB97M-V in C-PCM": 35.3}, {"member": "GeH(OH)₂–SiH₃", "ωB97M-V": 43.5, "PBE0-D3(BJ)": 38.3, "r²SCAN-D4": 27.2, "LC-ωPBE-D3(BJ)": 81.0, "ωB97M-V in C-PCM": 29.1}, {"member": "Ge(OH)₃–SiH₃", "ωB97M-V": 27.0, "PBE0-D3(BJ)": 29.0, "r²SCAN-D4": 21.2, "LC-ωPBE-D3(BJ)": 53.4, "ωB97M-V in C-PCM": 15.7}], "agreement": {"margin": 4.0, "all methods": {"on_each_member's_sign": {"agree": 4, "disagree": 0}, "on_each_pair's_order": {"agree": 3, "disagree": 1, "too_close_to_tell": 2}}, "PBE0-D3(BJ) against ωB97M-V": {"on_each_member's_sign": {"agree": 4, "disagree": 0}, "on_each_pair's_order": {"agree": 5, "disagree": 0, "too_close_to_tell": 1}, "mean_difference": -3.9, "mean_absolute_difference_as_percent_of_the_mean_size": 11.0, "mean_absolute_difference_in_changes_between_members_as_percent_of_their_mean_size": 26.1}, "r²SCAN-D4 against ωB97M-V": {"on_each_member's_sign": {"agree": 4, "disagree": 0}, "on_each_pair's_order": {"agree": 5, "disagree": 0, "too_close_to_tell": 1}, "mean_difference": -13.7, "mean_absolute_difference_as_percent_of_the_mean_size": 30.7, "mean_absolute_difference_in_changes_between_members_as_percent_of_their_mean_size": 35.7}, "LC-ωPBE-D3(BJ) against ωB97M-V": {"on_each_member's_sign": {"agree": 4, "disagree": 0}, "on_each_pair's_order": {"agree": 4, "disagree": 0, "too_close_to_tell": 2}, "mean_difference": 28.9, "mean_absolute_difference_as_percent_of_the_mean_size": 65.0, "mean_absolute_difference_in_changes_between_members_as_percent_of_their_mean_size": 38.6}, "ωB97M-V in C-PCM against ωB97M-V": {"on_each_member's_sign": {"agree": 4, "disagree": 0}, "on_each_pair's_order": {"agree": 5, "disagree": 0, "too_close_to_tell": 1}, "mean_difference": -12.5, "mean_absolute_difference_as_percent_of_the_mean_size": 28.1, "mean_absolute_difference_in_changes_between_members_as_percent_of_their_mean_size": 9.9}, "CCSD(T) against ωB97M-V": {"on_each_member's_sign": {"agree": 2, "disagree": 0}, "on_each_pair's_order": {"agree": 0, "disagree": 0, "too_close_to_tell": 1}, "mean_difference": -2.45, "mean_absolute_difference_as_percent_of_the_mean_size": 11.2, "mean_absolute_difference_in_changes_between_members_as_percent_of_their_mean_size": 89.0}}}]}